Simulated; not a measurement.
{"formula": "HfMnIn5", "space_group": "P4/mmm", "property": "Bader charges", "method": {"name": "r²SCAN, with Bader's analysis of the density", "program": "our DFT code", "known_error": "In our tests on over 100 crystals, our DFT code's and VASP's mean charges of an element differed by 0.01 e in the median, and by about 0.3 e at most, in perchlorates, where our DFT code's match a calculation with all the electrons."}, "notes": ["A Bader charge is not an oxidation state: in a salt it's usually smaller, and in an alloy it also counts how the atoms share the space.", "Our own script averages the atoms' charges, and gives any maximum of the density on a bond between two like atoms of a non-metal or metalloid to those atoms.", "Electrons between the atoms, as in an electride, count as an atom's unless the density has a maximum there.", "The values leave out spin–orbit coupling.", "The remaining notes are on the crystal's structure and ground state.", "r²SCAN can give a metal moments that are too large, or that the real one lacks, and can choose the wrong order."], "values": {"mean_charges_e": {"Hf": 1.18, "Mn": 0.28, "In": -0.29}, "mean_basin_volumes_Å3": {"Hf": 18.3, "Mn": 14.5, "In": 24.5}}, "structure": {"cell": {"a": 4.614, "c": 7.288}, "sites": [["Hf", "1a", 0, 0, 0], ["Mn", "1b", 0, 0, 0.5], ["In", "1c", 0.5, 0.5, 0], ["In", "4i", 0, 0.5, 0.2923]], "relaxed_in": "r²SCAN", "starting_structure": "a guess, made by putting other elements into a known structure and scaling its cell"}, "ground_state": {"method": "r²SCAN", "program": "our DFT code", "energy_above_hull_meV_per_atom": 73, "magnetic_order": "antiferromagnetic"}, "run_times": {"this_property": ["Our DFT code, r²SCAN single point with Bader charges (14 atoms, 288 k-points, spin-polarised): 24 s on 16 vCPUs (AMD EPYC)."]}}